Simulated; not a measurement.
{"property": "local vibrational modes of a defect", "host": "β-Ga₂O₃", "formula": "Ga2O3", "defect": "S on a site of O paired with an interstitial O", "symbol": "S_O–O_i", "charge": "0", "space_group_of_the_host": "C2/m", "series": ["Local modes of an interstitial O paired with another defect, in β-Ga₂O₃", "Local modes of S_O–O_i in β-Ga₂O₃, by charge", "Local modes of S_O–O_i(0) across hosts"], "method": "Every value is calculated by DFT, and not measured, in the plane-wave PAW program VASP 6.6.1, and is in the meta-GGA r²SCAN unless it's under another method's name. The cell has 80 sites, on the lattice of r²SCAN in our DFT code, with one mean-value k-point, a cutoff of 500 eV and the PAW files Ga_d_GW, O_GW_new and S_GW. Each run began with a rough one in PBEsol. The form and spin that it starts from were the lowest at this charge in HSE06, in a search of many sites, shapes and spins in our DFT code, on an earlier build, in which this charge is stable for some Fermi levels. That leaves out states whose carrier spreads into the host's bands. Such a search misses a lower form in about 4% of cases. r²SCAN relaxed that start, and moved each light atom (S#2 and O#1) by ±0.02 Å along three axes. The other force constants began as the perfect supercell's in r²SCAN, with guessed springs for new bonds. Those that a local mode needs were then calculated, by further moves along it, until at least 95% of it lay along calculated moves. That analysis is by our own code. To compare methods, the screened hybrid HSE06 and the GGAs PBEsol and RPBE were each set to relax the defect in that cell, and to move it there along the highest of those modes, up to three (only the highest of a degenerate set), allowing for a small change in their shape. All keep that one lattice. Each method's own would change its values. There is no dispersion term, spin–orbit coupling, temperature or zero-point expansion of the lattice.", "lab_check": "For modes of heavier atoms, r²SCAN passed a check against 45 measured lines in semiconductors, with none in an oxide. It found no mode for one. Its harmonic values of the rest were 2.0% off on average and 9% at worst, and its changes between defects in one host were 8% off, with the right sign in 269 of the 270 that were over 3%. HSE06 was about 2% off, and PBEsol and RPBE 3 to 4% too low. Over both H and heavier atoms, 45 isotope shifts were 4.6% off. Most of the measured lines were read in abstracts, reviews and tables, and no mode in a gap of the host's bands was among them.", "known_error": "In 95 defects in oxides, nitrides and other crystals with wide gaps, a cell of about twice this size changed local modes by 0.5% on average and 2.6% at most, but for one that relaxed otherwise. A 2×2×2 k-mesh changed those of about 120 defects by 0.2% on average and 3% at most. Harder PAW files at 950 eV changed 115 defects' modes by 0.5% on average and 7% at most. Moving every atom changed three defects' by at most 0.2%. A mode near a band's edge can count as local in one cell and not in another, and one can be missed if it's weakly localised, above all in a gap, or if it lies mostly on a displaced neighbour. Under 1,000 cm⁻¹ HSE06's values, which come from its forces, are now and then rough. ", "definitions": "A local mode here lies outside the perfect crystal's phonon bands (over 1% above their top, or in a gap and 2.5% clear of them), and has at least 30% of its kinetic energy on the light atoms and their neighbours. The defect's other atoms may have modes of their own, which are given apart, and only where they were calculated and lie over 2% above the bands. The point group is that of the atoms within about 3 Å of the defect, to 0.05 Å. Modes that it makes degenerate are given as one, at their mean, since the cell's shape and its k-points can split them, and can lower the point group too. Wavenumbers are harmonic unless they're called anharmonic, and are for each element's commonest isotope. Whether a mode shows in infrared absorption or Raman scattering isn't calculated. A light atom's force constants and own wavenumbers are with every other atom held, along its three principal axes, and aren't lines of a spectrum. Its quartiles are those of the wavenumbers among which its kinetic energy along that axis is shared once all atoms move. Inside the host's bands these are rough, since they rest mostly on the perfect crystal's force constants, and are no sharp lines. A small v is a vacancy.", "structure_in_r²SCAN": {"shape": "One O lies between the sites, with 1 S at 1.55 Å, 2 Ga at 1.97 Å and 5 O at 2.35 to 2.47 Å. One S lies on a 3-fold site of O, with 1 O at 1.55 Å and 3 Ga at 2.25 to 2.30 Å. Those two atoms are 1.55 Å apart.", "point_group": "Cs", "atoms_Å": {"O#1": "0.000 0.000 0.000", "S#2": "1.534 0.008 0.212", "Ga#3": "-1.206 1.486 -0.445", "Ga#4": "-1.207 -1.492 -0.440", "Ga#5": "2.251 0.017 2.348", "Ga#6": "2.036 1.694 -1.262", "Ga#7": "2.051 -1.683 -1.254", "O#8": "-0.973 -1.608 1.418", "O#9": "-0.975 1.620 1.415", "O#10": "-2.296 -0.002 -0.778"}, "largest_force_left_eV/Å": 0.005}, "electrons_in_r²SCAN": {"net_spin_μB": 0, "least_gap_within_one_spin_at_the_k_point_eV": 3.46, "energies_of_other_net_spins_above_it_unrelaxed_eV": {"2 μB": 3.47}}, "top_of_the_host's_phonon_bands_in_r²SCAN": "809 cm⁻¹, from the force constants of a perfect cell of 170 sites. Those lack the long-range field of the longest longitudinal optical waves, which may lie higher, or in a gap. Without that field a gap among the optical bands can also close, and a mode in it then isn't listed.", "local_modes": [{"r²SCAN_wavenumber_cm⁻¹": 1039, "degeneracy": 1, "lies": "28% above the host's phonon bands", "motion": "It's shared by O#1 and S#2.", "shares_of_its_kinetic_energy": {"O#1": 0.69, "S#2": 0.25}, "moves_for_a_longest_of_1": {"O#1": "-0.99 -0.01 -0.11", "S#2": "0.42 0.00 0.05", "O#8": "0.02 0.09 -0.11", "O#9": "0.02 -0.08 -0.10", "O#10": "0.16 0.00 0.04"}, "changes_of_bonds_with_those_moves": {"O#1–S#2": 1.42, "S#2–Ga#5": -0.2, "O#1–Ga#3": -0.64, "O#1–Ga#4": -0.65, "O#1–O#8": -0.48, "O#1–O#9": -0.46, "O#1–O#10": -1.14}, "isotopes_in_r²SCAN": [{"change": "³⁴S in place of ³²S at S#2", "wavenumber_cm⁻¹": 1032, "shift_cm⁻¹": -7.5}, {"change": "¹⁸O in place of ¹⁶O at O#1", "wavenumber_cm⁻¹": 999, "shift_cm⁻¹": -40.7}], "by_method_cm⁻¹": {"r²SCAN": 1039, "HSE06": 1067, "PBEsol": 1013, "RPBE": 1013}, "methods'_range_as_%_of_their_mean": 5.2}], "light_atoms_in_r²SCAN": [{"atom": "S#2", "neighbours_Å": {"O#1": 1.549, "Ga#5": 2.253, "Ga#6": 2.296, "Ga#7": 2.297}, "principal_axes": [{"axis": "-0.97 0.00 -0.23", "force_constant_eV/Å²": 42.9, "own_wavenumber_cm⁻¹": 604, "quartiles_cm⁻¹": [280, 370, 780]}, {"axis": "-0.23 0.00 0.97", "force_constant_eV/Å²": 20.9, "own_wavenumber_cm⁻¹": 421, "quartiles_cm⁻¹": [350, 440, 480]}, {"axis": "0.00 -1.00 0.00", "force_constant_eV/Å²": 12.3, "own_wavenumber_cm⁻¹": 324, "quartiles_cm⁻¹": [240, 340, 360]}]}, {"atom": "O#1", "neighbours_Å": {"S#2": 1.549, "Ga#3": 1.965, "Ga#4": 1.969, "O#8": 2.354, "O#9": 2.362, "O#10": 2.424}, "principal_axes": [{"axis": "-0.99 -0.01 -0.11", "force_constant_eV/Å²": 46.4, "own_wavenumber_cm⁻¹": 888, "quartiles_cm⁻¹": [380, 1040, 1040]}, {"axis": "0.01 -1.00 0.01", "force_constant_eV/Å²": 17.5, "own_wavenumber_cm⁻¹": 545, "quartiles_cm⁻¹": [450, 520, 650]}, {"axis": "-0.11 0.01 0.99", "force_constant_eV/Å²": 7.51, "own_wavenumber_cm⁻¹": 357, "quartiles_cm⁻¹": [230, 280, 400]}]}], "bonds_by_method_Å": {"O#1–S#2": {"r²SCAN": 1.549, "HSE06": 1.541, "PBEsol": 1.556, "RPBE": 1.56}}, "host_crystal": {"primitive_cell_Å": ["0.0000 3.0398 0.0000", "-1.3888 0.0000 5.6410", "6.1283 -1.5199 0.0022"], "supercell_matrices": {"80 sites": [[-1, 1, -1], [2, 0, -1], [-3, -1, -1]]}}, "run_times": ["r²SCAN relaxation, force constants and local modes, in VASP, in the small cell (81 atoms): 5,732 s on 16 vCPUs (AMD EPYC).", "HSE06 relaxation and displacements, in VASP, in the small cell (81 atoms): 2,082 s on 32 vCPUs (AMD EPYC).", "PBEsol relaxation and displacements, in VASP, in the small cell (81 atoms): 550 s on 16 vCPUs (AMD EPYC).", "RPBE relaxation and displacements, in VASP, in the small cell (81 atoms): 1,142 s on 16 vCPUs (AMD EPYC).", "r²SCAN single point at another spin, in VASP, in the small cell (81 atoms): 290 s on 16 vCPUs (AMD EPYC)."]}